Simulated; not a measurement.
{"film": "amorphous InGaZnO₄ (cooled at 3 K/ps)", "defect": "one F in place of an O", "series": "F atoms in place of O in amorphous InGaZnO₄ (cooled at 3 K/ps), from site to site", "method": "Plane-wave PAW DFT in our DFT code, at the one k-point (¼, ¼, ¼) and at the film's own fixed lattice. r²SCAN found the structures, with the middle of a smooth cutoff at 330 eV in the searches and then at 540 eV. HSE06, DD-PBE0 and HISS are single points at those structures, at 510 eV. DD-PBE0 has 1/ε∞ = 0.275 of exact exchange, by the film's calculated ε∞, and HISS is a double range-separated hybrid. An even number of electrons was relaxed without spin, and then tested for a lower magnetic state in r²SCAN, but not in the hybrids. \"HSE06, relaxed\" is no single point, but has each structure converged again in HSE06. At each charge DFT relaxed starting structures about the site. Where a first round of those gave a form of the wanted sort, with an even number of electrons, a learned potential proposed more. The lowest form of that sort was taken, which needn't be the lowest in the cell. Where hops were searched, it then settled, step by step, into any lower minimum that it reaches with its charge kept, either over less than 0.2 eV or, if that minimum is no hop away, by a way no higher than its lowest hop. The film wasn't annealed about it. At +1 it's the ion F⁻ at the chosen O's site, or within 2.5 Å of it. At −1, r²SCAN searched for a form that traps two further electrons on metals, of which one lies within 4.2 Å of that site or of the ion. Where there is none, or the level (+1/−1) lies over the conduction edge, it's a shallow donor as far as this search shows, and any such trap is at most metastable. Its starts had the ion at or beside its site, so that form and level are for an ion that has had no time to diffuse away. Parting into a neutral vacancy and a distant ion is often lower, and is estimated apart, where both were calculated. That adds the vacancy's formation energy to that of the added ion that is its cell's lowest in r²SCAN, with no interaction or barrier. Charge 0 wasn't searched, since all three traps of one electron that we tested gave it to the band in a larger cell. A hop moves the defect by over 1.5 Å, or changes which anions are bonded to each other. It keeps its charge all the way, and in r²SCAN has a barrier back of at least 0.15 eV. Ways on which the charge leaves for a band weren't aimed at, and don't count. A move of under 2.5 Å counts only if the ion both loses a metal and gains one. Changing places with an O was hardly searched. A hop may only cross the void that it's in, and leaving that can take several times as much, so the lowest doesn't show how mobile it is. Its hops were aimed at places between the film's atoms. Most leave its own site vacant, though an O may move in. Those by way of a second vacancy, which may be far lower, weren't searched. A hop's barrier is r²SCAN's highest saddle over the start, with no zero-point energy or correction for images. Where it has several, those within 0.1 eV of that one were tested too, and some lower ones, as where its prefactor is large. Its rate adds the waiting time over any of them that lengthens the wait by a quarter or more in some method. An untested one may still be the slowest. A rate is along that one way, and counts no time in any minimum but the start. A hop's end may fall further. A single hop may be undone, so these aren't the activation energies of diffusion. Climbing-image nudged elastic bands (NEBs) ran towards the likeliest neighbouring minima. A saddle was sought at each hump, and any that converged was relaxed down both sides, until saddles, or NEBs with no hump, joined the two ends, or a few rounds had run. The lowest hops found are given, with each sort of end in turn. Rates are from harmonic transition-state theory with quantum modes and no thermal expansion, times Skodje and Truhlar's tunnelling factor for a parabolic barrier. A prefactor is one saddle's rate divided by exp(−barrier/kT), so it includes the zero-point energy, which the barrier leaves out. Every method's rate has r²SCAN's prefactor, in which any other mode within 15 cm⁻¹ of zero counts as 15. The modes are the whole cell's, at the lower cutoff. Structures and charges are r²SCAN's. A way that was still unjoined after a few rounds of NEBs was dropped, unless those put it under every joined hop, in which case more were run. In, Ga and Zn count as bonded to O, F or N within 2.65, 2.35 and 2.5 Å, and to Cl within 0.35 more. Two anions are bonded within 2.1 Å, or 2.3 with Cl. A metal's count of O leaves out an added O₂. Its bond to O is broken or made if it passes that length by 0.15 Å on both sides.", "film's_making": "The film is modelled by 8 cubic, periodic and stoichiometric cells of 168 atoms, with no surface and no hydrogen of their own. A learned potential cooled each from a melt, at 3 K/ps from 1,900 to 700 K, at no pressure. r²SCAN relaxed the cells to zero pressure, though a cube keeps a shear stress of about 1 GPa, and aged them: it put a vacancy (neutral, and +2) or a proton at each O, or a hydride beside each metal atom, relaxed, undid that and relaxed again, and kept any form that was over 0.04 eV lower with no O–O or metal–metal bond. A wider search can still find lower ones. A sputtered or ALD film isn't made so, and its structure may differ.", "known_errors": "At 14 sites of seven such defects in two compositions, r²SCAN's search was repeated with about twice the starts and paths. Two, of F and Cl in an O's place, found lower starts and hadn't ended. Of the others' 14 lowest barriers, eight stayed within 0.05 eV, and six fell, by 3 to 23%, so a lower hop is often missed. Converged again in cells four times as large, in r²SCAN at the lower cutoff, 13 barriers moved by 0.06 eV (root mean square; 4% of their mean), and one of them by about 20%. Another, which moves 26 atoms, didn't converge there. At the same structures, 94 r²SCAN barriers, none of them O₂'s, differed in VASP by 0.05 eV (root mean square; 4% of their mean), and the oxide ion's by 9%. Against the RPA at the same structures, 131 barriers of F, Cl, N₂ and the oxide ion differed by 8% in r²SCAN, 4% in HSE06, 5% in DD-PBE0 and 14% in HISS (root mean squares, over their mean of 1.3 eV). These defects' prefactors weren't tested, and nor was the harmonic approximation.", "lab_check": "We know of no measured barrier or rate that is surely this defect's, so these values are unchecked.", "cell": {"atoms": "In24 Ga24 Zn24 O96", "side_Å": 12.95, "film's_density_g/cm³": 5.88}, "site": "cell 2, site 154 (InGa2), an O that was chosen at random, apart from its cell's others", "charges": [{"charge": "+1", "start": {"it_is": "a fluoride ion", "its_anions": [{"atom": "F", "its_metals_(and_how_many_O_each_has)": "Ga at 1.97 Å (3 O), Ga at 1.98 Å (3 O), In at 2.49 Å (5 O)", "Bader_charge_e": -0.79}]}, "search": "18 relaxations at neighbouring places, 8 NEBs and 11 saddles, some of which may be the same", "hops": [{"hop": "F moves to another place", "its_move_Å": 3.56, "its_metals": {"kept": "none", "lost": "InGa2", "gained": "InGa"}, "from_its_site_at_the_start_and_the_end_Å": [0.2, 3.4], "an_O_ends_within_1_Å_of_where_it_was": true, "saddles_on_the_way": 2, "film's_change": {"furthest_move": "F by 3.56 Å", "move_over_0.5_Å": "1 F, 3 O and 1 Ga", "bonds_broken": "3 In–O", "bonds_made": "1 In–O and 2 Ga–O"}, "saddle": {"its_unstable_mode_moves_most": "F", "its_anions": [{"atom": "F", "its_metals_(and_how_many_O_each_has)": "Ga at 2.06 Å (3 O), Ga at 2.24 Å (4 O)", "Bader_charge_e": -0.82}], "atoms_within_3.5_Å_of_the_moving_F_xyz": "F 0.00 0.00 0.00; Ga 0.00 -0.66 -1.96; Ga 1.05 1.85 -0.71; O 2.38 0.75 -0.09; O 0.08 1.12 -2.26; O -0.61 -2.15 -1.18; In 2.30 -1.23 0.81; O -2.58 0.16 -0.98; In -2.30 -1.60 0.14; O 1.06 -1.02 2.46; O 0.57 2.95 0.65; In -0.12 2.06 2.34; Zn -1.98 1.60 -2.16; O -1.43 -2.44 1.79; O -1.09 0.50 3.23; Ga -0.61 -1.43 3.10", "imaginary_wavenumber_cm⁻¹": 107}, "end": {"it_is": "a fluoride ion", "its_anions": [{"atom": "F", "its_metals_(and_how_many_O_each_has)": "Ga at 2.03 Å (4 O), In at 2.17 Å (4 O)", "Bader_charge_e": -0.8}]}, "end_over_the_start_eV": {"r²SCAN": 0.28, "HSE06": 0.24, "DD-PBE0": 0.26, "HISS": 0.33, "HSE06, relaxed": 0.25}, "barrier_eV": {"r²SCAN": 1.66, "HSE06": 1.7, "DD-PBE0": 1.74, "HISS": 1.93, "HSE06, relaxed": 1.7}, "barrier's_range_across_methods": {"eV": 0.27, "percent_of_their_mean": 16}, "zero-point_change_eV": -0.04, "rates": {"100 °C": {"prefactor_THz": 72.0, "log10_of_the_rate_per_second": {"r²SCAN": -8.6, "HSE06": -9.1, "DD-PBE0": -9.7, "HISS": -12.3, "HSE06, relaxed": -9.1}, "range_in_decades": 3.7}, "250 °C": {"prefactor_THz": 59.0, "log10_of_the_rate_per_second": {"r²SCAN": -2.2, "HSE06": -2.6, "DD-PBE0": -3.0, "HISS": -4.9, "HSE06, relaxed": -2.6}, "range_in_decades": 2.6}, "400 °C": {"prefactor_THz": 55.0, "log10_of_the_rate_per_second": {"r²SCAN": 1.3, "HSE06": 1.0, "DD-PBE0": 0.7, "HISS": -0.7, "HSE06, relaxed": 1.0}, "range_in_decades": 2.0}}}], "barriers_of_the_other_hops_that_were_found,_in_r²SCAN_at_the_lower_cutoff_eV": [2.02, 2.46, 3.6], "notes": ["r²SCAN's search also met a minimum 1.17 eV under the start, with the defect 2.8 Å away and 8 of the atoms moved by over 0.5 Å."]}], "note_on_the_runs": "A run of rough relaxations has up to four, with the time of all and the steps of the longest.", "run_times": ["rough r²SCAN relaxations of a search, in our DFT code, 5 runs (168 atoms): 675 to 1,046 s each on 4 vCPUs (AMD EPYC, Intel Xeon).", "rough r²SCAN bands, with their saddles and descents, in our DFT code, 8 runs (168 atoms): 637 to 5,670 s each on 4 vCPUs (AMD EPYC, Intel Xeon).", "r²SCAN saddle search and single point, in our DFT code (168 atoms): 282 s on 8 vCPUs (AMD EPYC 9755).", "single points in HSE06, DD-PBE0, HISS, with the search for lower states, in our DFT code, 2 runs (168 atoms): 43 to 44 s each on one H100.", "HSE06 saddle search and single point, in our DFT code (168 atoms): 30 s on one H100.", "r²SCAN relaxation and single point, in our DFT code (168 atoms): 256 s on 8 vCPUs (AMD EPYC 9755).", "HSE06 relaxation and single point, in our DFT code (168 atoms): 25 s on one H100.", "the whole cell's rough r²SCAN force constants, by finite differences, in our DFT code, 2 runs (168 atoms): 209 to 215 s each on one H100."]}